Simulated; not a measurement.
{"material": "F-43m GaAs(100) on F-43m BN(100)", "family": "junctions of semiconductors and insulators", "design": {"substrate": "BN F-43m", "film": "GaAs", "fit": 1}, "method": "One abrupt interface between two stoichiometric slabs in vacuum, at 0 K, with the film strained to the substrate. Indices are on the axes of each space group's standard setting. Each crystal was relaxed beforehand in r²SCAN+rVV10 in VASP. The learned potential PET-MAD ranked its faces and endings, and with D3 chose the arrangement, and but for magnetic metals and some other magnets set the film's thinning and inner displacements and each slab's far face, which DFT holds as they are. r²SCAN+rVV10 in our DFT code (PAW, 480 eV, dipole correction) relaxed up to 6 Å on each side of the interface, and the same atoms of each slab alone, for up to three pairs of endings. The values are those of the pair with the highest work of separation less the cost of its two cuts, which is the potential's less what the bare slabs gain in DFT. Band edges are those of the unstrained bulk crystals in HSE06, plus any spin–orbit shift from r²SCAN in VASP, lined up by the atoms' potentials in each slab's middle, and followed to the interface along any field there.", "check_against_measurements": {"summary": "The valence offsets were compared with published measurements on 103 pairs, whatever face was measured, and the conduction offsets on 40, many of them derived from measured gaps. They were 0.91 and 0.93 eV off (root mean square). Half of the valence offsets were within 0.38 eV, but 19 missed by over 1 eV, and the worst by 3.9 eV. Sorted afterwards, those with a face that is said to be made neutral by a partly filled plane, or with a warning of a field, did no better than predicting no change, and those with a gap of over 6 eV were about 1.2 eV off. The work and the dipole are unchecked. About a fifth of the library was added after this comparison: most of its magnets, ordered alloys and semimetals, every crystal of over 24 atoms, and those with Pr, Nd or a noble gas.", "properties": {"valence offset": {"bar": "missed, with a mean error in a change of 0.92 eV, against a bar of 0.35 and 1.76 for predicting no change", "least_change_taken_as_resolved": "0.95 eV"}, "conduction offset": {"bar": "missed, with a mean error in a change of 0.70 eV, against a bar of 0.35 and 1.42 for predicting no change", "least_change_taken_as_resolved": "0.95 eV"}}}, "known_limit": "Our DFT code often warns that a k-mesh, which is shifted off Γ, lacks the crystal's symmetry. For 107 bulk crystals with that warning, the HSE06 gaps were within 0.1 eV of VASP's. Its effect on the slabs is untested.", "warnings": ["Nothing tests how far the two crystals would react in time, or whether this interface could be grown. Other faces, endings or oxygen contents can give very different values."], "caution": "Some of these results are doubtful; see the notes after them.", "substrate": {"formula": "BN", "space_group": "F-43m", "lattice_lengths_A": [3.611, 3.611, 3.611], "face": "(100)", "cells_in_the_ending": 2, "outer_planes_before_relaxing": "N, B₂ at 0.9 Å, N₂ at 1.8 Å, B₂ at 2.7 Å", "on_the_relaxed_bare_face": "each element's outermost atom lies at a depth of 0.0 Å for N and 0.9 Å for B", "hse06_gap_eV": 5.79, "r2scan_rvv10_gap_without_spin_orbit_coupling_eV": 4.96, "spin_orbit_coupling_included": false, "bare_ionisation_energy_eV": 10.15, "bare_electron_affinity_eV": 4.36}, "film": {"formula": "GaAs", "space_group": "F-43m", "lattice_lengths_A": [5.65, 5.65, 5.65], "face": "(100)", "cells_in_the_ending": 2, "outer_planes_before_relaxing": "As, Ga₂ at 1.4 Å, As₂ at 2.8 Å", "on_the_relaxed_bare_face": "each element's outermost atom lies at a depth of 0.0 Å for As and 1.8 Å for Ga", "note": "The lattice lengths are the unstrained crystal's, and the bare levels the strained film's.", "hse06_gap_eV": 1.31, "r2scan_rvv10_gap_without_spin_orbit_coupling_eV": 1.02, "spin_orbit_coupling_included": true, "bare_ionisation_energy_eV": 5.98, "bare_electron_affinity_eV": 4.68}, "fit": "4 cells of GaAs(100) on 10 of BN(100), with [011] along [02-1], in 65.2 Å² and 224 atoms; the film is strained by +1.1% and +1.1% in the plane and −1.0% along its normal", "values": {"valence_offset_eV": 2.89, "conduction_offset_eV": -1.6, "work_of_separation_J_per_m2": 2.17, "shortest_distance_across_A": 1.89, "interface_dipole_eV": -1.28, "alignment": "straddling (type I), with the lower conduction edge in GaAs and the higher valence edge in GaAs"}, "standard_errors": {}, "definitions": {"valence_offset_eV": "The film's valence edge less the substrate's.", "conduction_offset_eV": "The film's conduction edge less the substrate's.", "work_of_separation_J_per_m2": "The energy to part the interface into two relaxed slabs, with the film still strained.", "shortest_distance_across_A": "The shortest distance between an atom of the substrate and one of the film.", "interface_dipole_eV": "How far joining raises the film's levels against the substrate's, from where a common vacuum level puts them."}, "search": ["the learned potential PET-MAD, with D3's dispersion, relaxed 64 placings of 4 pairs of endings, and has a work of separation of 1.69 J/m² for this one", "BN(100) is made neutral by a partly filled outer plane, and ends, before relaxing and in 2 cells of its face, in N, B₂ at 0.9 Å, N₂ at 1.8 Å, B₂ at 2.7 Å", "GaAs(100) is made neutral by a partly filled outer plane, and ends, before relaxing and in 2 cells of its face, in As, Ga₂ at 1.4 Å, As₂ at 2.8 Å"], "other_endings": ["in the same DFT with BN ending in B, N₂ at 0.9 Å, B₂ at 1.8 Å, N₂ at 2.7 Å and GaAs ending in Ga, As₂ at 1.4 Å, Ga₂ at 2.8 Å, which ranks 0.55 J/m² behind: valence offset +1.24 eV, conduction offset −3.25 eV, dipole −0.15 eV and work of separation 1.23 J/m², with a bare ionisation energy of 6.30 eV for BN, a bare ionisation energy of 4.90 eV for GaAs and Ga–N nearest across (its joined cell's furthest atom, of Ga, moved 1.91 Å; less sure, for a rearranged joined cell)", "in the same DFT with GaAs ending in Ga, As₂ at 1.4 Å, Ga₂ at 2.8 Å, which ranks 1.20 J/m² behind: valence offset +4.04 eV, conduction offset −0.45 eV, dipole −1.21 eV and work of separation 0.61 J/m², with a bare ionisation energy of 4.90 eV for GaAs and Ga–N nearest across (its joined cell's furthest atom, of Ga, moved 0.74 Å; less sure, for next to no gap in the joined cell and states deep in a bare slab's gap)"], "bonding": "shortest distance across 1.89 Å (Ga–N, the film's atom first); contacts within 1.17 times their covalent radii and 0.7 Å of both atoms' shortest: Ga–N 6.1 per nm² at 1.89–2.10 Å, As–N 3.1 per nm² at 1.93 Å, As–B 6.1 per nm² at 2.15–2.18 Å", "structure": {"cell_A": [[-2.553, 7.659, 0.0], [-7.659, -2.553, 0.0], [0.0, 0.0, 50.4]], "symbols": "N B B N N B B N N B B N N B B N N B B N N B B N N B B N N B B N N B B N N B B N N B B N N B B N N B B N N B B N N B B N N B B N N B B N N B B N N B B N N B B N N B B N N B B N N B B N N B B N N B B N N B B N N B B N N B B N N B B N N B B N N B B N N B B N N B B N N B B N N B B N N B B N N B B N N B B N N B B N N B B N As Ga Ga As As Ga Ga As As Ga Ga As As Ga Ga As As Ga Ga As As Ga Ga As As Ga Ga As As Ga Ga As As Ga Ga As As Ga Ga As As Ga Ga As As Ga Ga As As Ga Ga As As Ga Ga As As Ga Ga As As Ga Ga As", "substrate_atoms": 160, "positions_from_the_learned_potential_A": [[-5.11, 3.83, 6.53], [-6.1, 3.83, 7.49], [-6.67, 1.28, 7.49], [-6.38, 2.55, 8.31], [-3.83, 2.55, 8.31], [-5.11, 0.02, 9.24], [-5.11, 2.53, 9.24], [-5.11, 3.83, 10.12], [-5.11, 1.28, 10.13], [-6.38, 3.83, 11.03], [-6.38, 1.28, 11.03], [-6.38, 2.55, 11.93], [-3.83, 2.55, 11.93], [-5.11, 0.0, 12.83], [-5.11, 2.55, 12.83], [-5.11, 3.83, 13.73], [-5.11, 1.28, 13.73], [-3.83, 1.28, 14.64], [-6.38, 1.28, 14.64], [-6.38, 2.55, 15.54], [-3.83, 2.55, 15.54], [-5.11, -0.0, 16.44], [-5.11, 2.55, 16.44], [-5.11, 3.83, 17.36], [-5.11, 1.28, 17.37], [-3.83, 1.29, 18.22], [-6.39, 1.28, 18.28], [-6.4, 2.56, 19.2], [-3.83, 2.57, 19.17], [-5.07, 0.16, 20.14], [-5.11, 2.47, 20.05], [-5.1, 1.4, 21.02], [-5.11, -1.27, 6.53], [-6.1, -1.28, 7.49], [-9.22, 3.83, 7.49], [-8.94, 5.11, 8.31], [-6.38, 5.11, 8.31], [-7.66, 2.57, 9.24], [-7.66, 5.09, 9.24], [-5.11, -1.28, 10.12], [-7.66, 3.83, 10.13], [-6.38, -1.28, 11.03], [-8.94, 3.83, 11.03], [-8.94, 5.11, 11.93], [-6.38, 5.11, 11.93], [-7.66, 2.55, 12.83], [-7.66, 5.11, 12.83], [-5.11, -1.28, 13.73], [-7.66, 3.83, 13.73], [-6.38, 3.83, 14.64], [-8.94, 3.83, 14.64], [-8.94, 5.11, 15.54], [-6.38, 5.11, 15.54], [-7.66, 2.55, 16.44], [-7.66, 5.11, 16.44], [-5.1, -1.27, 17.36], [-7.66, 3.83, 17.35], [-6.39, 3.82, 18.25], [-8.94, 3.84, 18.22], [-8.94, 5.11, 19.16], [-6.39, 5.1, 19.16], [-7.7, 2.65, 20.06], [-7.66, 5.0, 20.06], [-7.73, 3.83, 20.95], [-7.66, 1.28, 6.53], [-8.66, 1.28, 7.49], [-1.56, 1.28, 7.49], [-1.28, 2.55, 8.31], [-6.38, 0.0, 8.31], [-7.66, -2.53, 9.24], [-7.66, -0.02, 9.24], [-7.66, 1.28, 10.12], [-7.66, -1.28, 10.13], [-1.28, 3.83, 11.03], [-1.28, 1.28, 11.03], [-1.28, 2.55, 11.93], [-6.38, 0.0, 11.93], [-7.66, -2.55, 12.83], [-7.66, 0.0, 12.83], [-7.66, 1.28, 13.73], [-7.66, -1.28, 13.73], [-6.38, -1.28, 14.64], [-1.28, 1.28, 14.64], [-1.28, 2.55, 15.54], [-6.38, 0.0, 15.54], [-2.55, 7.66, 16.44], [-7.66, -0.0, 16.44], [-7.65, 1.27, 17.37], [-7.65, -1.27, 17.35], [-6.36, -1.25, 18.25], [-1.28, 1.28, 18.19], [-1.27, 2.49, 19.15], [-6.37, 0.01, 19.23], [-7.65, -2.33, 19.94], [-7.65, -0.18, 20.1], [-7.65, -1.41, 20.99], [-2.56, 6.39, 6.53], [-3.55, 6.38, 7.49], [-4.12, 3.83, 7.49], [-3.83, 5.11, 8.31], [-8.94, 2.55, 8.31], [-2.55, 2.57, 9.24], [-2.55, 5.09, 9.24], [-2.55, 6.38, 10.12], [-2.55, 3.83, 10.13], [-3.83, 6.38, 11.03], [-3.83, 3.83, 11.03], [-3.83, 5.11, 11.93], [-8.94, 2.55, 11.93], [-2.55, 2.55, 12.83], [-2.55, 5.11, 12.83], [-2.55, 6.38, 13.73], [-2.55, 3.83, 13.73], [-1.28, 3.83, 14.64], [-3.83, 3.83, 14.64], [-3.83, 5.11, 15.54], [-8.94, 2.55, 15.54], [-2.55, 2.55, 16.44], [-2.55, 5.11, 16.44], [-2.55, 6.38, 17.34], [-2.56, 3.82, 17.35], [-8.92, 1.27, 18.21], [-3.84, 3.83, 18.21], [-3.82, 5.1, 19.18], [-8.95, 2.58, 19.13], [-2.54, 2.78, 19.87], [-2.54, 4.83, 19.88], [-2.43, 3.79, 20.88], [-2.56, 1.28, 6.53], [-3.55, 1.28, 7.49], [-4.12, -1.28, 7.49], [-3.83, -0.0, 8.31], [-1.28, 0.0, 8.31], [-5.11, 5.13, 9.24], [-2.55, -0.02, 9.24], [-2.55, 1.28, 10.12], [-5.11, 6.38, 10.13], [-3.83, 1.28, 11.03], [-3.83, -1.28, 11.03], [-3.83, 0.0, 11.93], [-1.28, 0.0, 11.93], [-5.11, 5.11, 12.83], [-2.55, 0.0, 12.83], [-2.55, 1.28, 13.73], [-5.11, 6.38, 13.73], [-3.83, 6.38, 14.64], [-3.83, -1.28, 14.64], [-3.83, 0.0, 15.54], [-1.28, 0.0, 15.54], [-5.11, 5.11, 16.44], [-2.55, -0.0, 16.44], [-2.55, 1.28, 17.34], [-5.1, 6.37, 17.36], [-3.81, 6.36, 18.21], [-6.39, 6.37, 18.23], [-3.81, 0.06, 19.15], [-1.26, -0.02, 19.13], [-5.1, 5.18, 20.07], [-2.54, -0.24, 19.85], [-5.12, 6.47, 20.88], [-4.65, 2.64, 43.87], [-6.07, 2.16, 42.08], [-8.32, 5.67, 42.09], [-7.2, 3.92, 40.78], [-3.37, 5.19, 40.78], [-9.11, 3.25, 39.36], [-5.29, 4.57, 39.36], [-4.64, 2.63, 37.96], [-5.92, 6.46, 37.96], [-6.56, 1.99, 36.56], [-7.84, 5.82, 36.56], [-7.2, 3.91, 35.17], [-3.37, 5.18, 35.17], [-4.01, 0.72, 33.77], [-5.28, 4.55, 33.77], [-4.64, 2.63, 32.37], [-5.92, 6.46, 32.37], [-6.56, 1.99, 30.97], [-7.84, 5.82, 30.97], [-7.2, 3.91, 29.57], [-3.37, 5.18, 29.57], [-4.01, 0.72, 28.17], [-5.28, 4.55, 28.17], [-4.6, 2.65, 26.75], [-5.83, 6.48, 26.8], [-3.96, 6.99, 25.29], [-7.72, 5.82, 25.46], [-6.9, 3.86, 24.11], [-3.43, 5.27, 23.61], [-4.36, 0.9, 22.71], [-5.9, 4.03, 21.84], [-4.31, -1.27, 21.67], [-9.75, 5.19, 43.87], [-3.52, 7.27, 42.08], [-3.21, 3.12, 42.09], [-2.09, 1.36, 40.78], [-5.92, 0.08, 40.78], [-4.0, 0.7, 39.36], [-7.84, -0.54, 39.36], [-9.75, 5.18, 37.96], [-8.47, 1.35, 37.96], [-4.01, 7.1, 36.56], [-2.73, 3.27, 36.56], [-2.09, 1.35, 35.17], [-5.92, 0.08, 35.17], [-9.11, 3.27, 33.77], [-7.84, -0.56, 33.77], [-9.75, 5.18, 32.37], [-8.47, 1.35, 32.37], [-4.01, 7.1, 30.97], [-2.73, 3.27, 30.97], [-2.09, 1.35, 29.57], [-5.92, 0.08, 29.57], [-9.11, 3.27, 28.17], [-7.84, -0.56, 28.17], [-9.73, 5.17, 26.74], [-8.57, 1.34, 26.8], [-6.61, 1.93, 25.56], [-2.78, 3.46, 25.23], [-2.32, 1.32, 24.02], [-6.11, 0.01, 24.15], [-8.8, 3.39, 22.76], [-7.99, -0.84, 22.77], [-8.28, 1.27, 21.58]], "relaxed_positions_A": [[-5.11, 3.83, 6.53], [-6.1, 3.83, 7.49], [-6.67, 1.28, 7.49], [-6.38, 2.55, 8.31], [-3.83, 2.55, 8.31], [-5.11, 0.02, 9.24], [-5.11, 2.53, 9.24], [-5.11, 3.83, 10.12], [-5.11, 1.28, 10.13], [-6.38, 3.83, 11.03], [-6.38, 1.28, 11.03], [-6.38, 2.55, 11.93], [-3.83, 2.55, 11.93], [-5.11, 0.0, 12.83], [-5.11, 2.55, 12.83], [-5.11, 3.83, 13.73], [-5.11, 1.28, 13.73], [-3.83, 1.28, 14.64], [-6.38, 1.28, 14.64], [-6.38, 2.55, 15.54], [-3.83, 2.55, 15.54], [-5.11, 0.0, 16.44], [-5.11, 2.55, 16.44], [-5.11, 3.83, 17.33], [-5.11, 1.28, 17.36], [-3.83, 1.3, 18.24], [-6.39, 1.26, 18.29], [-6.39, 2.56, 19.16], [-3.83, 2.6, 19.14], [-5.09, 0.2, 20.15], [-5.12, 2.6, 20.07], [-5.11, 1.46, 20.98], [-5.11, -1.27, 6.53], [-6.1, -1.28, 7.49], [-9.22, 3.83, 7.49], [-8.94, 5.11, 8.31], [-6.38, 5.11, 8.31], [-7.66, 2.57, 9.24], [-7.66, 5.09, 9.24], [-5.11, -1.28, 10.12], [-7.66, 3.83, 10.13], [-6.38, -1.28, 11.03], [-8.94, 3.83, 11.03], [-8.94, 5.11, 11.93], [-6.38, 5.11, 11.93], [-7.66, 2.55, 12.83], [-7.66, 5.11, 12.83], [-5.11, -1.28, 13.73], [-7.66, 3.83, 13.73], [-6.38, 3.83, 14.64], [-8.94, 3.83, 14.64], [-8.94, 5.11, 15.54], [-6.38, 5.11, 15.54], [-7.66, 2.55, 16.44], [-7.66, 5.11, 16.44], [-5.11, -1.27, 17.36], [-7.66, 3.83, 17.33], [-6.39, 3.82, 18.24], [-8.93, 3.83, 18.23], [-8.94, 5.09, 19.16], [-6.39, 5.09, 19.12], [-7.68, 2.66, 20.04], [-7.65, 5.0, 20.04], [-7.66, 3.83, 20.89], [-7.66, 1.28, 6.53], [-8.66, 1.28, 7.49], [-1.56, 1.28, 7.49], [-1.28, 2.55, 8.31], [-6.38, 0.0, 8.31], [-7.66, -2.53, 9.24], [-7.66, -0.02, 9.24], [-7.66, 1.28, 10.12], [-7.66, -1.28, 10.13], [-1.28, 3.83, 11.03], [-1.28, 1.28, 11.03], [-1.28, 2.55, 11.93], [-6.38, 0.0, 11.93], [-7.66, -2.55, 12.83], [-7.66, 0.0, 12.83], [-7.66, 1.28, 13.73], [-7.66, -1.28, 13.73], [-6.38, -1.28, 14.64], [-1.28, 1.28, 14.64], [-1.28, 2.55, 15.54], [-6.38, 0.0, 15.54], [-2.55, 7.66, 16.44], [-7.66, 0.0, 16.44], [-7.66, 1.27, 17.36], [-7.65, -1.28, 17.36], [-6.38, -1.28, 18.3], [-1.27, 1.25, 18.24], [-1.28, 2.48, 19.16], [-6.39, -0.0, 19.24], [-7.65, -2.61, 20.08], [-7.68, -0.21, 20.15], [-7.67, -1.48, 20.99], [-2.56, 6.39, 6.53], [-3.55, 6.38, 7.49], [-4.12, 3.83, 7.49], [-3.83, 5.11, 8.31], [-8.94, 2.55, 8.31], [-2.55, 2.57, 9.24], [-2.55, 5.09, 9.24], [-2.55, 6.38, 10.12], [-2.55, 3.83, 10.13], [-3.83, 6.38, 11.03], [-3.83, 3.83, 11.03], [-3.83, 5.11, 11.93], [-8.94, 2.55, 11.93], [-2.55, 2.55, 12.83], [-2.55, 5.11, 12.83], [-2.55, 6.38, 13.73], [-2.55, 3.83, 13.73], [-1.28, 3.83, 14.64], [-3.83, 3.83, 14.64], [-3.83, 5.11, 15.54], [-8.94, 2.55, 15.54], [-2.55, 2.55, 16.44], [-2.55, 5.11, 16.44], [-2.56, 6.38, 17.33], [-2.55, 3.83, 17.34], [-8.92, 1.28, 18.24], [-3.84, 3.85, 18.22], [-3.84, 5.1, 19.15], [-8.94, 2.56, 19.12], [-2.56, 2.82, 19.87], [-2.56, 5.09, 20.03], [-2.47, 3.8, 20.87], [-2.56, 1.28, 6.53], [-3.55, 1.28, 7.49], [-4.12, -1.28, 7.49], [-3.83, -0.0, 8.31], [-1.28, 0.0, 8.31], [-5.11, 5.13, 9.24], [-2.55, -0.02, 9.24], [-2.55, 1.28, 10.12], [-5.11, 6.38, 10.13], [-3.83, 1.28, 11.03], [-3.83, -1.28, 11.03], [-3.83, 0.0, 11.93], [-1.28, 0.0, 11.93], [-5.11, 5.11, 12.83], [-2.55, 0.0, 12.83], [-2.55, 1.28, 13.73], [-5.11, 6.38, 13.73], [-3.83, 6.38, 14.64], [-3.83, -1.28, 14.64], [-3.83, 0.0, 15.54], [-1.28, 0.0, 15.54], [-5.11, 5.11, 16.44], [-2.55, 0.0, 16.44], [-2.55, 1.28, 17.34], [-5.11, 6.38, 17.34], [-3.83, 6.36, 18.22], [-6.4, 6.37, 18.24], [-3.82, 0.07, 19.16], [-1.28, -0.05, 19.15], [-5.11, 5.12, 20.03], [-2.56, -0.28, 19.87], [-5.2, 6.4, 20.87], [-5.09, 2.57, 43.8], [-6.52, 2.09, 42.01], [-8.76, 5.6, 42.02], [-7.65, 3.84, 40.71], [-3.82, 5.12, 40.72], [-9.55, 3.18, 39.3], [-5.74, 4.5, 39.3], [-5.09, 2.56, 37.89], [-6.37, 6.39, 37.89], [-7.01, 1.92, 36.5], [-8.28, 5.75, 36.5], [-7.64, 3.84, 35.1], [-3.81, 5.11, 35.1], [-4.45, 0.65, 33.7], [-5.73, 4.48, 33.7], [-5.09, 2.56, 32.3], [-6.37, 6.39, 32.3], [-7.01, 1.92, 30.9], [-8.28, 5.75, 30.9], [-7.64, 3.84, 29.5], [-3.81, 5.11, 29.5], [-4.45, 0.65, 28.1], [-5.73, 4.48, 28.1], [-5.08, 2.59, 26.66], [-6.28, 6.4, 26.74], [-4.43, 6.86, 25.17], [-8.17, 5.71, 25.41], [-7.65, 3.83, 23.94], [-3.83, 5.11, 23.52], [-4.59, 0.89, 22.71], [-5.94, 4.06, 22.07], [-4.44, -1.26, 21.58], [-10.2, 5.12, 43.8], [-3.97, 7.2, 42.01], [-3.66, 3.05, 42.02], [-2.54, 1.29, 40.71], [-6.37, 0.01, 40.72], [-4.45, 0.63, 39.3], [-8.29, -0.61, 39.3], [-10.2, 5.11, 37.89], [-8.92, 1.28, 37.89], [-4.45, 7.03, 36.5], [-3.18, 3.2, 36.5], [-2.54, 1.28, 35.1], [-6.37, 0.01, 35.1], [-9.56, 3.2, 33.7], [-8.28, -0.63, 33.7], [-10.2, 5.11, 32.3], [-8.92, 1.28, 32.3], [-4.45, 7.03, 30.9], [-3.18, 3.2, 30.9], [-2.54, 1.28, 29.5], [-6.37, 0.01, 29.5], [-9.56, 3.2, 28.1], [-8.28, -0.63, 28.1], [-10.21, 5.09, 26.66], [-9.01, 1.27, 26.74], [-7.12, 1.95, 25.41], [-3.21, 3.37, 25.17], [-2.55, 1.28, 23.96], [-6.38, 0.0, 24.14], [-9.38, 3.59, 22.08], [-8.17, -0.89, 22.71], [-8.33, 1.26, 21.58]], "largest_force_eV_per_A": 0.209}, "notes_on_the_results": {"warnings": ["Alone, the slab of BN has states deep in its gap, as a face that isn't fully reconstructed does. Its bare levels, the dipole and the work may therefore be far from a real surface's, and so may the line-up where the crystals hardly bond.", "Alone, the slab of GaAs has states deep in its gap, as a face that isn't fully reconstructed does. Its bare levels, the dipole and the work may therefore be far from a real surface's, and so may the line-up where the crystals hardly bond."]}, "run_times": ["structure search with the learned potential PET-MAD and D3 (224 atoms): 1,173 s on 16 vCPUs (AMD EPYC).", "r²SCAN+rVV10 potentials and edges of a bulk crystal in our DFT code, 2 runs (2 atoms): 5 to 9 s each on 16 vCPUs (AMD EPYC, Intel Xeon).", "HSE06 band edges of a bulk crystal in our DFT code, 2 runs (2 atoms): 6 to 11 s each on 16 vCPUs (AMD EPYC, Intel Xeon).", "r²SCAN+rVV10 relaxation of a slab in our DFT code, 8 runs (64 to 224 atoms): 106 to 1,742 s each on 16 vCPUs (AMD EPYC, Intel Xeon).", "r²SCAN+rVV10 single point of a slab in our DFT code, 7 runs (64 to 224 atoms): 60 to 325 s each on 16 vCPUs (AMD EPYC, Intel Xeon)."]}